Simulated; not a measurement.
{"film": "amorphous In–Ga–Zn oxide (In:Ga:Zn = 5:1:6)", "defect": "one added O", "series": "Added O atoms in amorphous In–Ga–Zn oxide (In:Ga:Zn = 5:1:6), from site to site", "method": "Plane-wave PAW DFT in our DFT code, at the one k-point (¼, ¼, ¼) and at the film's own fixed lattice. r²SCAN found the structures, with the middle of a smooth cutoff at 330 eV in the searches and then at 540 eV. HSE06, DD-PBE0 and HISS are single points at those structures, at 510 eV. DD-PBE0 has 1/ε∞ = 0.256 of exact exchange, by the film's calculated ε∞, and HISS is a double range-separated hybrid. An even number of electrons was relaxed without spin, and then tested for a lower magnetic state in r²SCAN, but in the hybrids only at a peroxide's saddles with a narrow gap. \"HSE06, relaxed\" is no single point, but has each structure converged again in HSE06. At each charge DFT relaxed starting structures about the site. Where a first round of those gave a form of the wanted sort, with an even number of electrons, a learned potential proposed more. The lowest form of that sort was taken, which needn't be the lowest in the cell. Where hops were searched, it then settled, step by step, into any lower minimum that it reaches with its charge kept, either over less than 0.2 eV or, if that minimum is no hop away, by a way no higher than its lowest hop. The film wasn't annealed about it. At −2 the added O is an oxide ion like the rest, and is taken to be the one that is left over when all O are matched to the perfect film's sites by the least movement. At 0 two O are bonded, as a peroxide. The first starts lay within about 3.5 Å of the chosen O, and were followed wherever they relaxed to. The charge −1, which has one hole within 4.2 Å of the added O, was searched from their forms. A single hole counts as trapped if two atoms have at least 0.45 of its spin in r²SCAN, by Hirshfeld's moments. r²SCAN tends to spread a hole, and to distort the film too little about it. It may find none where a hybrid would, and the hybrids' single points may bind one too weakly. That, or a missed form, would make the correlation energy U too low. So a hole was also relaxed in HSE06 directly, with the metals pushed back from one O near the defect, and the spin set there. It began from r²SCAN's lowest minimum, or from the form with no hole, and r²SCAN's starts may include its result. In \"HSE06, relaxed\", levels and comparisons between sites take the lower of the two forms, unless that hole went over 4.2 Å away. Where it's over 0.1 eV the lower, those comparisons leave out the other methods' values that involve this charge, as a film's means always do. They leave out those values in every method where HSE06's hole didn't stay at the defect, and r²SCAN's lies over 0.2 eV above one that spread or went elsewhere. A hop moves the defect by over 1.5 Å, or changes which anions are bonded to each other. It keeps its charge all the way, and in r²SCAN has a barrier back of at least 0.15 eV. Ways on which the charge leaves for a band weren't aimed at, and don't count. An oxide ion often moves by pushing on the next, so any O within 3 Å of it may make that move. But where the spare's own place moves no more than 1.5 Å, it's called a rearrangement, and isn't ranked among the ion's hops. A peroxide's paths were searched without spin, so a lower one on which its two holes part would be missed. A hop's barrier is r²SCAN's highest saddle over the start, with no zero-point energy or correction for images. Where it has several, those within 0.1 eV of that one were tested too, and some lower ones, as where its prefactor is large. So was every saddle at which a peroxide's bond is over 1.6 Å long, or shared with a third O, as the hybrids raise those. Its rate adds the waiting time over any of them that lengthens the wait by a quarter or more in some method. An untested one may still be the slowest. A rate is along that one way, and counts no time in any minimum but the start. A hop's end may fall further. A single hop may be undone, so these aren't the activation energies of diffusion. Climbing-image nudged elastic bands (NEBs) ran towards the likeliest neighbouring minima. A saddle was sought at each hump, and any that converged was relaxed down both sides, until saddles, or NEBs with no hump, joined the two ends, or a few rounds had run. The lowest hops found are given, with each sort of end in turn. Rates are from harmonic transition-state theory with quantum modes and no thermal expansion, times Skodje and Truhlar's tunnelling factor for a parabolic barrier. A prefactor is one saddle's rate divided by exp(−barrier/kT), so it includes the zero-point energy, which the barrier leaves out. Every method's rate has r²SCAN's prefactor, in which any other mode within 15 cm⁻¹ of zero counts as 15. The modes are the whole cell's, at the lower cutoff. Structures and charges are r²SCAN's. A way that was still unjoined after a few rounds of NEBs was dropped, unless those put it under every joined hop, in which case more were run. In, Ga and Zn count as bonded to O, F or N within 2.65, 2.35 and 2.5 Å, and to Cl within 0.35 more. Two anions are bonded within 2.1 Å, or 2.3 with Cl. A metal's count of O leaves out an added O₂. Its bond to O is broken or made if it passes that length by 0.15 Å on both sides.", "film's_making": "The film is modelled by 7 cubic, periodic and stoichiometric cells of 162 atoms, with no surface and no hydrogen of their own. A learned potential cooled each from a melt, at 10 K/ps from 1,900 to 700 K, at no pressure. 1 more of this film's cells was dropped for beginning to crystallise. r²SCAN relaxed the cells to zero pressure, though a cube keeps a shear stress of about 1 GPa, and aged them: it put a vacancy (neutral, and +2) or a proton at each O, or a hydride beside each metal atom, relaxed, undid that and relaxed again, and kept any form that was over 0.04 eV lower with no O–O or metal–metal bond. A wider search can still find lower ones. A sputtered or ALD film isn't made so, and its structure may differ.", "known_errors": "At 14 sites of seven such defects in two compositions, r²SCAN's search was repeated with about twice the starts and paths. Two, of F and Cl in an O's place, found lower starts and hadn't ended. Of the others' 14 lowest barriers, eight stayed within 0.05 eV, and six fell, by 3 to 23%, so a lower hop is often missed. Converged again in cells four times as large, in r²SCAN at the lower cutoff, 13 barriers moved by 0.06 eV (root mean square; 4% of their mean), and one of them by about 20%. Another, which moves 26 atoms, didn't converge there. At the same structures, 94 r²SCAN barriers, none of them O₂'s, differed in VASP by 0.05 eV (root mean square; 4% of their mean), and the oxide ion's by 9%. Against the RPA at the same structures, 131 barriers of F, Cl, N₂ and the oxide ion differed by 8% in r²SCAN, 4% in HSE06, 5% in DD-PBE0 and 14% in HISS (root mean squares, over their mean of 1.3 eV). But 31 of a peroxide were on average 5% under the RPA's in r²SCAN, and 28% over it in HSE06, 33% in DD-PBE0 and 55% in HISS. These defects' prefactors weren't tested, and nor was the harmonic approximation.", "lab_check": "We know of no measured barrier or rate that is surely this defect's, so these values are unchecked.", "cell": {"atoms": "In30 Ga6 Zn36 O90", "side_Å": 12.75, "film's_density_g/cm³": 6.14}, "site": "cell 4, site 151, an O that was chosen at random, apart from its cell's others", "charges": [{"charge": "−2", "start": {"it_is": "an oxide ion", "its_anions": [{"atom": "O", "its_metals_(and_how_many_O_each_has)": "Ga at 1.92 Å (5 O), Zn at 1.98 Å (4 O), In at 2.16 Å (6 O)", "Bader_charge_e": -1.3}]}, "other_charges'_lowest_forms,_with_electrons_at_the_conduction_edge": {"0": {"away_Å": 5.3, "over_this_start,_with_that_move_but_no_barrier_eV": {"r²SCAN": 1.47, "HSE06": 1.81, "DD-PBE0": 2.46, "HISS": 2.63, "HSE06, relaxed": 1.89}}, "−1": {"away_Å": 0.3, "over_this_start,_with_that_move_but_no_barrier_eV": {"r²SCAN": 0.9, "HSE06": 1.26, "DD-PBE0": 1.58, "HISS": 1.63, "HSE06, relaxed": 1.28}}}, "search": "22 relaxations at neighbouring places, 25 NEBs and 24 saddles, some of which may be the same", "hops": [{"hop": "the spare oxide ion moves on", "the_spare's_place_moves,_whichever_O_takes_it,_by_Å": 3.86, "saddles_on_the_way": 3, "film's_change": {"furthest_move": "O by 2.26 Å", "move_over_0.5_Å": "8 O, 1 Zn and 1 In", "bonds_broken": "3 In–O, 1 Ga–O and 3 Zn–O", "bonds_made": "3 In–O and 3 Zn–O"}, "saddle": {"its_unstable_mode_moves_most": "O", "moving_O's_metals": "Zn at 1.92 Å (5 O), In at 2.05 Å (5 O), In at 2.55 Å (5 O)", "atoms_within_3.5_Å_of_the_moving_O_xyz": "O 0.00 0.00 0.00; Zn -1.04 -0.19 1.60; In -1.07 -1.33 -1.13; Zn -1.49 1.72 -1.15; In 2.41 -0.76 0.35; O 0.45 1.06 2.53; O -0.01 1.77 -2.21; O -2.72 -0.97 0.28; O 1.85 -1.86 -1.30; Zn 1.51 2.23 -1.18; O 2.66 1.27 0.00; Zn 1.65 2.10 1.56; O -0.48 -3.12 -0.18; O -0.70 -1.78 2.77; O -0.31 -1.36 -3.12", "imaginary_wavenumber_cm⁻¹": 134}, "end": {"it_is": "an oxide ion", "its_anions": [{"atom": "O", "its_metals_(and_how_many_O_each_has)": "Zn at 1.95 Å (5 O), In at 2.06 Å (5 O), In at 2.06 Å (5 O)", "Bader_charge_e": -1.28}]}, "end_over_the_start_eV": {"r²SCAN": 0.27, "HSE06": 0.21, "DD-PBE0": 0.2, "HISS": 0.09, "HSE06, relaxed": 0.24}, "barrier_eV": {"r²SCAN": 0.52, "HSE06": 0.5, "DD-PBE0": 0.49, "HISS": 0.48, "HSE06, relaxed": 0.53}, "barrier's_range_across_methods": {"eV": 0.05, "percent_of_their_mean": 10}, "zero-point_change_eV": 0.02, "other_saddles_that_slow_it": [{"over_r²SCAN's_highest_eV": {"r²SCAN": -0.04, "HSE06": -0.11, "DD-PBE0": -0.11, "HISS": -0.21}, "imaginary_wavenumber_cm⁻¹": 53, "zero-point_change_eV": 0.04, "prefactor_THz": {"100 °C": 0.15, "250 °C": 0.19, "400 °C": 0.21}}, {"over_r²SCAN's_highest_eV": {"r²SCAN": -0.08, "HSE06": -0.09, "DD-PBE0": -0.09, "HISS": -0.14}, "imaginary_wavenumber_cm⁻¹": 66, "zero-point_change_eV": 0.05, "prefactor_THz": {"100 °C": 0.054, "250 °C": 0.065, "400 °C": 0.07}}], "rates": {"100 °C": {"prefactor_THz": 0.25, "log10_of_the_rate_per_second": {"r²SCAN": 4.1, "HSE06": 4.6, "DD-PBE0": 4.6, "HISS": 4.9, "HSE06, relaxed": 4.1}, "range_in_decades": 0.8}, "250 °C": {"prefactor_THz": 0.28, "log10_of_the_rate_per_second": {"r²SCAN": 6.1, "HSE06": 6.4, "DD-PBE0": 6.5, "HISS": 6.8, "HSE06, relaxed": 6.1}, "range_in_decades": 0.7}, "400 °C": {"prefactor_THz": 0.29, "log10_of_the_rate_per_second": {"r²SCAN": 7.1, "HSE06": 7.4, "DD-PBE0": 7.5, "HISS": 7.7, "HSE06, relaxed": 7.2}, "range_in_decades": 0.6}}, "notes": ["Its rates count the other saddles given too, while the barrier and the prefactor beside them are those of r²SCAN's highest alone. A height over it is from single points at both saddles, as the search left them, with spin tested only at a narrow gap. Relaxed HSE06 takes HSE06's."]}, {"hop": "the spare oxide ion moves on", "the_spare's_place_moves,_whichever_O_takes_it,_by_Å": 1.85, "saddles_on_the_way": 1, "film's_change": {"furthest_move": "O by 1.85 Å", "move_over_0.5_Å": "5 O and 1 In", "bonds_broken": "2 In–O, 1 Ga–O and 3 Zn–O", "bonds_made": "4 In–O and 1 Zn–O"}, "saddle": {"its_unstable_mode_moves_most": "O", "moving_O's_metals": "Zn at 1.90 Å (5 O), In at 2.03 Å (5 O), In at 2.11 Å (6 O)", "atoms_within_3.5_Å_of_the_moving_O_xyz": "O 0.00 0.00 0.00; Zn -1.18 1.42 -0.42; In -0.99 -1.73 -0.40; In 0.87 1.06 1.60; O 0.34 2.69 0.25; O 2.65 0.87 0.32; O 0.60 -2.76 0.49; O -2.90 0.05 -0.61; O -0.83 -1.46 -2.47; O -1.02 1.33 2.61; In 2.55 0.65 -1.71; Zn -1.99 -0.24 2.68; O 1.78 -0.41 2.86; O -1.77 1.89 -2.24", "imaginary_wavenumber_cm⁻¹": 45}, "end": {"it_is": "an oxide ion", "its_anions": [{"atom": "O", "its_metals_(and_how_many_O_each_has)": "Zn at 2.01 Å (4 O), Zn at 2.04 Å (4 O), Zn at 2.13 Å (5 O), In at 2.16 Å (5 O)", "Bader_charge_e": -1.29}]}, "end_over_the_start_eV": {"r²SCAN": 0.55, "HSE06": 0.56, "DD-PBE0": 0.55, "HISS": 0.51, "HSE06, relaxed": 0.59}, "barrier_eV": {"r²SCAN": 0.98, "HSE06": 1.02, "DD-PBE0": 1.02, "HISS": 1.02, "HSE06, relaxed": 1.1}, "barrier's_range_across_methods": {"eV": 0.12, "percent_of_their_mean": 12}, "zero-point_change_eV": 0.01, "rates": {"100 °C": {"prefactor_THz": 1.5, "log10_of_the_rate_per_second": {"r²SCAN": -1.0, "HSE06": -1.6, "DD-PBE0": -1.6, "HISS": -1.6, "HSE06, relaxed": -2.7}, "range_in_decades": 1.7}, "250 °C": {"prefactor_THz": 1.7, "log10_of_the_rate_per_second": {"r²SCAN": 2.8, "HSE06": 2.4, "DD-PBE0": 2.4, "HISS": 2.4, "HSE06, relaxed": 1.6}, "range_in_decades": 1.2}, "400 °C": {"prefactor_THz": 1.8, "log10_of_the_rate_per_second": {"r²SCAN": 4.9, "HSE06": 4.6, "DD-PBE0": 4.6, "HISS": 4.6, "HSE06, relaxed": 4.0}, "range_in_decades": 0.9}}}], "barriers_of_the_other_hops_that_were_found,_in_r²SCAN_at_the_lower_cutoff_eV": [1.96]}, {"charge": "0", "start": {"it_is": "a peroxide ion", "bonds": ["O–O at 1.532 Å"], "its_anions": [{"atom": "O", "its_metals_(and_how_many_O_each_has)": "Zn at 2.00 Å (4 O), In at 2.18 Å (5 O)", "Bader_charge_e": -0.7}, {"atom": "O", "its_metals_(and_how_many_O_each_has)": "Zn at 2.05 Å (5 O), In at 2.20 Å (5 O), In at 2.34 Å (5 O)", "Bader_charge_e": -0.75}]}, "other_charges'_lowest_forms,_with_electrons_at_the_conduction_edge": {"−1": {"away_Å": 5.3, "over_this_start,_with_that_move_but_no_barrier_eV": {"r²SCAN": -0.57, "HSE06": -0.55, "DD-PBE0": -0.88, "HISS": -1.0, "HSE06, relaxed": -0.62}}, "−2": {"away_Å": 5.3, "over_this_start,_with_that_move_but_no_barrier_eV": {"r²SCAN": -1.47, "HSE06": -1.81, "DD-PBE0": -2.46, "HISS": -2.63, "HSE06, relaxed": -1.89}}}, "search": "36 relaxations at neighbouring places, 27 NEBs and 31 saddles, some of which may be the same", "hops": [{"hop": "the O–O bond passes to another pair of O", "saddles_on_the_way": 1, "film's_change": {"furthest_move": "O by 1.11 Å", "move_over_0.5_Å": "1 O", "bonds_made": "1 Zn–O"}, "saddle": {"its_unstable_mode_moves_most": "O", "bonds": ["O–O at 1.948 Å", "O–O at 1.978 Å"], "its_anions": [{"atom": "O", "its_metals_(and_how_many_O_each_has)": "Zn at 2.02 Å (4 O), In at 2.26 Å (5 O)", "Bader_charge_e": -0.67}, {"atom": "O", "its_metals_(and_how_many_O_each_has)": "Zn at 1.99 Å (4 O), In at 2.14 Å (5 O), In at 2.22 Å (5 O)", "Bader_charge_e": -1.02}, {"atom": "O", "its_metals_(and_how_many_O_each_has)": "Zn at 2.00 Å (4 O), In at 2.09 Å (5 O), In at 2.30 Å (5 O)", "Bader_charge_e": -1.05}], "moving_O's_metals": "Zn at 2.02 Å (4 O), In at 2.26 Å (5 O)", "atoms_within_3.5_Å_of_the_moving_O_xyz": "O 0.00 0.00 0.00; O 1.66 -0.57 -0.85; O -1.63 0.44 1.03; Zn -1.30 0.38 -1.51; In -0.77 -1.37 1.62; Zn 1.61 1.48 1.91; O 0.32 -2.84 0.54; O 1.65 2.44 0.17; Zn 0.90 -1.56 -2.41; Ga 0.20 2.95 -0.80; O -0.27 2.02 -2.29; In 2.32 -1.95 0.76; O -0.72 -0.71 -2.99; O 2.45 -0.34 2.10; In 2.77 1.24 -1.14", "imaginary_wavenumber_cm⁻¹": 289}, "end": {"it_is": "a peroxide ion", "bonds": ["O–O at 1.512 Å"], "its_anions": [{"atom": "O", "its_metals_(and_how_many_O_each_has)": "Zn at 2.15 Å (5 O), In at 2.36 Å (5 O)", "Bader_charge_e": -0.68}, {"atom": "O", "its_metals_(and_how_many_O_each_has)": "Zn at 2.09 Å (4 O), In at 2.22 Å (5 O), In at 2.33 Å (5 O)", "Bader_charge_e": -0.77}]}, "end_over_the_start_eV": {"r²SCAN": 0.22, "HSE06": 0.29, "DD-PBE0": 0.29, "HISS": 0.38, "HSE06, relaxed": 0.28}, "barrier_eV": {"r²SCAN": 0.64, "HSE06": 1.05, "DD-PBE0": 1.08, "HISS": 1.4, "HSE06, relaxed": 1.04}, "barrier's_range_across_methods": {"eV": 0.76, "percent_of_their_mean": 73}, "zero-point_change_eV": -0.04, "rates": {"100 °C": {"prefactor_THz": 11.0, "log10_of_the_rate_per_second": {"r²SCAN": 4.4, "HSE06": -1.1, "DD-PBE0": -1.5, "HISS": -5.8, "HSE06, relaxed": -1.0}, "range_in_decades": 10.2}, "250 °C": {"prefactor_THz": 8.7, "log10_of_the_rate_per_second": {"r²SCAN": 6.8, "HSE06": 2.8, "DD-PBE0": 2.6, "HISS": -0.5, "HSE06, relaxed": 2.9}, "range_in_decades": 7.3}, "400 °C": {"prefactor_THz": 8.0, "log10_of_the_rate_per_second": {"r²SCAN": 8.1, "HSE06": 5.1, "DD-PBE0": 4.8, "HISS": 2.5, "HSE06, relaxed": 5.1}, "range_in_decades": 5.7}}}], "barriers_of_the_other_hops_that_were_found,_in_r²SCAN_at_the_lower_cutoff_eV": [1.01, 1.02, 1.08, 1.23, 2.06], "notes": ["r²SCAN's search also met a minimum 0.13 eV under the start, with the defect 3.3 Å away and 3 of the atoms moved by over 0.5 Å.", "In r²SCAN, HSE06, DD-PBE0, HISS and relaxed HSE06, another charge's lowest form lies under the top of every hop that was found, so it may sooner change its charge in a film that has free electrons. Doing so in place may take more."]}], "note_on_the_runs": "A run of rough relaxations has up to four, with the time of all and the steps of the longest.", "run_times": ["rough r²SCAN relaxations of a search, in our DFT code, 15 runs (163 atoms): 218 to 1,564 s each on 4 vCPUs (AMD EPYC, Intel Xeon).", "rough r²SCAN bands, with their saddles and descents, in our DFT code, 52 runs (163 atoms): 107 to 3,611 s each on 4 vCPUs (AMD EPYC, Intel Xeon).", "r²SCAN saddle search and single point, in our DFT code, 3 runs (163 atoms): 615 to 895 s each on 8 vCPUs (Intel Xeon).", "single points in HSE06, DD-PBE0, HISS, with the search for lower states, in our DFT code, 5 runs (163 atoms): 765 to 1,319 s each on 16 vCPUs (AMD EPYC, Intel Xeon).", "HSE06 saddle search and single point, in our DFT code, 3 runs (163 atoms): 1,353 to 3,853 s each on 16 vCPUs (Intel Xeon).", "r²SCAN relaxation and single point, in our DFT code, 3 runs (163 atoms): 230 to 696 s each on 8 vCPUs (Intel Xeon).", "HSE06 relaxation and single point, in our DFT code, 3 runs (163 atoms): 495 to 1,066 s each on 16 vCPUs (AMD EPYC, Intel Xeon).", "the whole cell's rough r²SCAN force constants, by finite differences, in our DFT code, 7 runs (163 atoms): 179 to 238 s each on one H100.", "single points in HSE06, DD-PBE0, HISS, with the search for lower states, in our DFT code (163 atoms): 44 s on one H100.", "single points in r²SCAN, HSE06, DD-PBE0, HISS, with the search for lower states, in our DFT code, 3 runs (163 atoms): 39 to 59 s each on one H100."]}